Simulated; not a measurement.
{"formula": "YTa6Cl18", "space_group": "R-3", "property": "Bader charges", "method": {"name": "r²SCAN+rVV10, with Bader's analysis of the density", "program": "our DFT code", "known_error": "In our tests on over 100 crystals, our DFT code's and VASP's mean charges of an element differed by 0.01 e in the median, and by about 0.3 e at most, in perchlorates, where our DFT code's match a calculation with all the electrons."}, "notes": ["Sites are numbered by element in the order of the structure's list, and are given only where an element's atoms differ by 0.05 e or more.", "A Bader charge is not an oxidation state: in a salt it's usually smaller, and in an alloy it also counts how the atoms share the space.", "Our own script averages the atoms' charges, and gives any maximum of the density on a bond between two like atoms of a non-metal or metalloid to those atoms.", "The values leave out spin–orbit coupling.", "The remaining notes are on the crystal's structure and ground state.", "r²SCAN+rVV10 can choose the wrong magnetic order, or give one to a crystal that really has none."], "caution": "The crystal's structure or ground state is in some doubt; see the notes after the results.", "structure": {"cell": {"a": 9.226, "c": 25.247}, "sites": [["Y", "3a", 0, 0, 0], ["Ta", "18f", 0.0402, 0.1984, 0.547], ["Cl", "18f", 0.032, 0.2488, 0.9398], ["Cl", "18f", 0.047, 0.233, 0.3896], ["Cl", "18f", 0.0552, 0.247, 0.1673]], "relaxed_in": "r²SCAN+rVV10", "starting_structure": "a guess, made by putting other elements into another crystal's structure, and relaxing or resizing it with learned potentials"}, "values": {"mean_charges_e": {"Y": 2.19, "Ta": 1.51, "Cl": -0.62}, "charges_of_unlike_sites_e": {"Cl1": -0.7, "Cl2": -0.58, "Cl3": -0.58}, "mean_basin_volumes_Å3": {"Y": 14.0, "Ta": 13.6, "Cl": 27.3}}, "ground_state": {"method": "r²SCAN+rVV10", "program": "our DFT code", "energy_above_hull_meV_per_atom": 0, "magnetic_order": "ferromagnetic", "kind_of_order_is_decided_in_this_method": false}, "notes_on_the_results": {"notes": ["The basins leave out 5% of the cell, where the density is under 0.001 electrons per bohr³.", "The remaining notes are on the crystal's structure and ground state.", "In r²SCAN+rVV10, a gap as narrow as this crystal's is often half the real one, or less."]}, "run_times": {"this_property": ["Our DFT code, r²SCAN+rVV10 single point with Bader charges (25 atoms, 4×4×4 k-mesh, spin-polarised): 52 s on 16 vCPUs (Intel Xeon)."]}}